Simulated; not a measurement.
{"series": "Interstitials diffusing along the Σ11 (113)[1-10] symmetric tilt boundary of TiN (rock salt)", "what_changes": "the moving element", "about": "These values are gathered from the members' own records, and the series may have further members that aren't given here. A pair of members is compared in the methods that have both. The methods disagree on it if two put it in opposite orders, each by more than any stated margin, and it's otherwise too close to tell if one is within that margin. Signs are counted likewise. A percentage is null where the mean size is within the margin. Agreement between methods doesn't show that they're right.", "quantities": [{"quantity": "migration barrier in the easiest direction, in eV", "methods_and_checks": ["r²SCAN forms and saddles in the DFT code, from a learned potential's search, with the other methods as single points on those structures, scaled to their own lattices. They're at 0 K, with one defect in a small periodic cell. Each migration barrier counts from the lowest state in its own cell, so a boundary that binds the mover can have a higher one than the crystal and still carry more. A migration barrier leaves out the cost of forming the defect. No antisites were sought. Too few measurements could be compared to pass or fail our migration barriers in conducting compounds. The mean error of r²SCAN was 1.56 eV for 3 loosely measured activation energies of guests in films of TiN (205% of their size, with all of ours too high). Such measurements disagree widely, and a film may have open gaps between its grains."], "members": [{"member": "the N interstitial", "r²SCAN": 0.88, "RPBE": 0.99}, {"member": "O as an interstitial, or on a site beside an interstitial N atom", "r²SCAN": 1.44, "RPBE": 1.37}, {"member": "the Ti interstitial", "r²SCAN": 1.11, "RPBE": 1.21}, {"member": "Cu as an interstitial", "r²SCAN": 0.83, "RPBE": 0.66}], "agreement": {"margin": 0.05, "all methods": {"on_each_member's_sign": {"agree": 4, "disagree": 0}, "on_each_pair's_order": {"agree": 5, "disagree": 0, "too_close_to_tell": 1}}, "RPBE against r²SCAN": {"on_each_member's_sign": {"agree": 4, "disagree": 0}, "on_each_pair's_order": {"agree": 5, "disagree": 0, "too_close_to_tell": 1}, "mean_difference": -0.0075, "mean_absolute_difference_as_percent_of_the_mean_size": 10.6, "mean_absolute_difference_in_changes_between_members_as_percent_of_their_mean_size": 49.0}}}, {"quantity": "segregation energy of the lowest state, in eV (negative where it's bound)", "methods_and_checks": [{"for": ["the N interstitial", "O as an interstitial, or on a site beside an interstitial N atom"], "about": "r²SCAN forms and saddles in the DFT code, from a learned potential's search, with the other methods as single points on those structures, scaled to their own lattices. They're at 0 K, with one defect in a small periodic cell. Each migration barrier counts from the lowest state in its own cell, so a boundary that binds the mover can have a higher one than the crystal and still carry more. A migration barrier leaves out the cost of forming the defect. No antisites were sought. Too few measurements could be compared to pass or fail our migration barriers in conducting compounds. The mean error of r²SCAN was 1.56 eV for 3 loosely measured activation energies of guests in films of TiN (205% of their size, with all of ours too high). Such measurements disagree widely, and a film may have open gaps between its grains."}, {"for": ["the Ti interstitial", "Cu as an interstitial"], "about": "r²SCAN forms and saddles in the DFT code, from a learned potential's search, with the other methods as single points on those structures, scaled to their own lattices. They're at 0 K, with one defect in a small periodic cell. Each migration barrier counts from the lowest state in its own cell, so a boundary that binds the mover can have a higher one than the crystal and still carry more. A migration barrier leaves out the cost of forming the defect. No antisites were sought. Too few measurements could be compared to pass or fail our migration barriers in conducting compounds. The mean error of r²SCAN was 1.56 eV for 3 loosely measured activation energies of guests in films of TiN (205% of their size, with all of ours too high). Such measurements disagree widely, and a film may have open gaps between its grains. The perfect crystal's energy, from which a segregation energy counts, is corrected to a cell of 432 sites, by r²SCAN's change there, in every method. "}], "members": [{"member": "the N interstitial", "r²SCAN": -5.31, "RPBE": -4.67}, {"member": "O as an interstitial, or on a site beside an interstitial N atom", "r²SCAN": -6.4, "RPBE": -5.85}, {"member": "the Ti interstitial", "r²SCAN": -9.89, "RPBE": -9.2}, {"member": "Cu as an interstitial", "r²SCAN": -7.41, "RPBE": -6.89}], "agreement": {"margin": 0.05, "all methods": {"on_each_member's_sign": {"agree": 4, "disagree": 0}, "on_each_pair's_order": {"agree": 6, "disagree": 0}}, "RPBE against r²SCAN": {"on_each_member's_sign": {"agree": 4, "disagree": 0}, "on_each_pair's_order": {"agree": 6, "disagree": 0}, "mean_difference": 0.6, "mean_absolute_difference_as_percent_of_the_mean_size": 8.3, "mean_absolute_difference_in_changes_between_members_as_percent_of_their_mean_size": 4.1}}}, {"quantity": "migration barrier in the easiest direction less the perfect crystal's, in eV"}, {"quantity": "activation energy of that mover's dilute flux in the easiest direction less the perfect crystal's, in eV (with the segregation energy counted)", "methods_and_checks": [{"for": ["the N interstitial", "O as an interstitial, or on a site beside an interstitial N atom"], "about": "r²SCAN forms and saddles in the DFT code, from a learned potential's search, with the other methods as single points on those structures, scaled to their own lattices. They're at 0 K, with one defect in a small periodic cell. Each migration barrier counts from the lowest state in its own cell, so a boundary that binds the mover can have a higher one than the crystal and still carry more. A migration barrier leaves out the cost of forming the defect. No antisites were sought. Too few measurements could be compared to pass or fail our migration barriers in conducting compounds. The mean error of r²SCAN was 1.56 eV for 3 loosely measured activation energies of guests in films of TiN (205% of their size, with all of ours too high). Such measurements disagree widely, and a film may have open gaps between its grains."}, {"for": ["the Ti interstitial", "Cu as an interstitial"], "about": "r²SCAN forms and saddles in the DFT code, from a learned potential's search, with the other methods as single points on those structures, scaled to their own lattices. They're at 0 K, with one defect in a small periodic cell. Each migration barrier counts from the lowest state in its own cell, so a boundary that binds the mover can have a higher one than the crystal and still carry more. A migration barrier leaves out the cost of forming the defect. No antisites were sought. Too few measurements could be compared to pass or fail our migration barriers in conducting compounds. The mean error of r²SCAN was 1.56 eV for 3 loosely measured activation energies of guests in films of TiN (205% of their size, with all of ours too high). Such measurements disagree widely, and a film may have open gaps between its grains. The perfect crystal's energy, from which a segregation energy counts, is corrected to a cell of 432 sites, by r²SCAN's change there, in every method. "}], "members": [{"member": "the N interstitial", "r²SCAN": -5.68, "RPBE": -4.86}, {"member": "O as an interstitial, or on a site beside an interstitial N atom", "r²SCAN": -6.27, "RPBE": -5.58}, {"member": "the Ti interstitial", "r²SCAN": -8.94, "RPBE": -8.14}, {"member": "Cu as an interstitial", "r²SCAN": -7.79, "RPBE": -7.31}], "agreement": {"margin": 0.05, "all methods": {"on_each_member's_sign": {"agree": 4, "disagree": 0}, "on_each_pair's_order": {"agree": 6, "disagree": 0}}, "RPBE against r²SCAN": {"on_each_member's_sign": {"agree": 4, "disagree": 0}, "on_each_pair's_order": {"agree": 6, "disagree": 0}, "mean_difference": 0.697, "mean_absolute_difference_as_percent_of_the_mean_size": 9.7, "mean_absolute_difference_in_changes_between_members_as_percent_of_their_mean_size": 10.0}}}]}